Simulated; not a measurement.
{"series": "Thermal ALD from MoOCl4 and SiH4", "what_changes": "the film or its face", "about": "These values are gathered from the members' own records, and the series may have further members that aren't given here. A pair of members is compared in the methods that have both. The methods disagree on it if two put it in opposite orders, each by more than any stated margin, and it's otherwise too close to tell if one is within that margin. Signs are counted likewise. A percentage is null where the mean size is within the margin. Agreement between methods doesn't show that they're right.", "quantities": [{"quantity": "the lowest temperature at which the film grows, limited or not, in K", "methods_and_checks": ["Our own mean-field simulations of thermal ALD on one face of the film, every 25 °C from 50 to 650 °C, with rate constants from plane-wave DFT: rev-vdW-DF2's structures and vibrations, and each functional's single points. Doses are 10 Pa of the precursor for 2 s and 100 Pa of each co-reactant for 10 s. optB88-vdW is close kin to rev-vdW-DF2, and RPBE has no dispersion, which can give a molecule a false barrier to landing. The model has only the film's own surface and buries free carbon only where a quantity says so, so it can miss the decomposition that ends a real window. It assumes that by-products never return, so that an uphill cycle can run, that a dose of Si or B limits itself, and that just one layer of a compound film can react in a cycle, and mixes freely. It also assumes that H and a co-reactant's own species don't crowd the precursor's, though in DFT's layers they do. Many windows rest on that, so a note gives rev-vdW-DF2's value with shared crowding where it differs. Each cycle has its own list of steps, whose choice can change a carbon-bearing precursor's growth hundreds of times, and decide whether there is any. A full layer can jam, since a step's products need their whole size in it, which can give a false lack of growth. Growth can be very sensitive to those sizes: making one residue 7% smaller cut one cycle's a hundredfold, and giving fragments that differ only in H their own sizes, in place of one, moved some onsets by over 200 K, in several functionals alike. Growth counts as the film's where it's near its composition, the precursor doesn't go on depositing with its residues, and no one foreign solid stays favoured, with over one atom a nm² of its foreign elements on the face, through all the doses (in unlimited growth, the precursor's) of the last cycle, or of most of the last ones where they swing. One usually is after some dose, so a real film may be impure. Growth doesn't count as self-limited where a longer dose of the precursor, or of a co-reactant with Al or Zn, was found to raise the deposit steeply, to several layers. All four functionals put every checked deposition from a halide, a carbonyl or RuO4 too far uphill, by about half of its enthalpy's mean size, so a lack of growth, or etching, may be false even where they agree. This model missed our pass mark against published processes (70% of each outcome right, and temperatures within 50 K, better than guessing their median and 75% in order). So did an earlier version, whose cases guided its changes. It ran at its own doses, on flat faces, and is fitted to no case, but wasn't built blind to any. Growth counted, self-limited or not, at any temperature that the paper tried, unless one foreign solid stayed favoured. The figures are rev-vdW-DF2's. Its new cases are too few for a pass. Of 6 processes that grew the metal, it grew it in 3, but all of those are just old cases with one more dose. In 6 that grew an oxide or a nitride, it grew no metal, but nothing else either. For 7 precursors, its temperatures of decomposition were a mean 219 K from the published ones (42% of the absolute temperature; +162 K with its sign), or 120 K (23%; +40 K) if their carbon can become graphite, against 85 K for guessing their median. Many of the published ones are only upper bounds, and one is disputed. On the old cases, which are no test of the changes, it grew the metal in 19 of the 24 that did (RPBE in 4, and rev-vdW-DF2 in 2 if every adsorbate crowds every other), and wrongly in 3 of the 11 that didn't. It was off by 78 K (16%; +58 K) in 18 lowest reported temperatures of growth, against 47 K for guessing, and by 267 K (50%; +255 K) in 8 of decomposition, or 126 K (24%; +37 K) with graphite, against 86 K. Temperatures outside 50 to 650 °C count as those ends, and without graphite 9 of the 15 precursors didn't decompose below 650 °C. Most of the processes that grew the metal burn the ligands of Ru, Rh or Ir, and none confirms the model's growth from a chloride, or of a silicide or an aluminide. The model also missed our pass mark on published processes for Co, Cu, Ni, Pt, W and four nitrides, with no silicide or aluminide among them. They were listed beforehand, but the model was then changed after runs on closely related cycles, and a few weren't calculated. In rev-vdW-DF2 it grew the metal in 13 of 15 that did (7 if every adsorbate crowds every other, and 4 in RPBE), though two of those were only a Cu precursor's own decomposition. The count stayed at 13 until more of nitrogen's steps were added, which made it 14, but that came after these results had been seen, so the gain is no test. It grew the metal in just 2 of 12 more that had been set aside as poorer tests. It grew a conducting nitride in 2 of 10 that did, and only from 450 °C. Of 28 that gave an oxide, another nitride or nothing, it wrongly grew the conductor in 11 (4 with that crowding), and nothing in 14. With O₂ or O₃ as the only co-reactant, all 12 processes of Co, Cu, Ni and W really gave oxides, but it gave the metal in 7. It was off by a mean 122 K (23% of the absolute temperature; +89 K with its sign) in 11 lowest reported temperatures of growth, most of all on the nitrides, against 79 K for guessing their median. In 11 temperatures of decomposition, many only bounds and none on Cu or Ni, it was off by 264 K (51%; +264 K), or 135 K (26%; +84 K) with graphite, against 66 K. Those figures count as 650 °C the 2 that didn't grow below that, and the 7 that didn't decompose (1 with graphite)."], "members": [{"member": "Mo(110)", "note": "None up to 923 K in rev-vdW-DF2, r²SCAN+rVV10 and optB88-vdW. MoOCl3 or SiO leaves as fast as its vapour pressure in the model allows at 50 °C in optB88-vdW; 525 °C in RPBE. That rate is an upper bound, and the pressure can be several powers of ten off, so any etching, onset or end of growth there is unsure. Near or below the simulated amounts of O*, DFT's layers rebuild the face or react, so their saturation is unsure, and a real face may go on reacting.", "RPBE": 798.0}, {"member": "Mo(111)", "note": "None up to 923 K in rev-vdW-DF2, r²SCAN+rVV10, optB88-vdW and RPBE. The cycles already deposit from 473 K in rev-vdW-DF2 (solid MoSi2), 473 K in optB88-vdW (solid MoSi2) and 448 K in RPBE (solid MoSi2), and only the favouring of that solid keeps this from counting. How much of it would form wasn't calculated. "}, {"member": "Mo(321)", "note": "None up to 923 K in rev-vdW-DF2, r²SCAN+rVV10, optB88-vdW and RPBE. The cycles already deposit from 323 K in optB88-vdW (solid SiO2) and 448 K in RPBE (solid SiO2), and only the favouring of that solid keeps this from counting. How much of it would form wasn't calculated. In the model all sites are alike, and each fragment and top has the best place that was found, so on this face every site can act as the step's edge, and the terraces have no paths of their own. MoO3 or MoOCl3 or SiO leaves as fast as its vapour pressure in the model allows at 550 to 650 °C in rev-vdW-DF2; 50 and 550 to 650 °C in optB88-vdW; 300 and 425 to 500 °C in RPBE. That rate is an upper bound, and the pressure can be several powers of ten off, so any etching, onset or end of growth there is unsure. At 275 to 300 °C in RPBE the cycles don't settle, but swing, and their mean is given. Such swings need the model's uniform layer, and may not be real. Up to 400 °C the film is etched as MoOCl3 in only some functionals (50 to 150 and 325 to 400 °C in RPBE), so that may be their error. Near or below the simulated amounts of O*, DFT's layers rebuild the face or react, so their saturation is unsure, and a real face may go on reacting."}, {"member": "Mo₃Si(110)", "note": "None up to 923 K in rev-vdW-DF2, r²SCAN+rVV10, optB88-vdW and RPBE. MoCl4 or MoOCl3 or SiO leaves as fast as its vapour pressure in the model allows at 550 to 650 °C in rev-vdW-DF2; 50 and 550 to 650 °C in optB88-vdW; 425 to 500 °C in RPBE. That rate is an upper bound, and the pressure can be several powers of ten off, so any etching, onset or end of growth there is unsure. At 150 °C in RPBE the cycles don't settle, but swing, and their mean is given. Such swings need the model's uniform layer, and may not be real. Up to 400 °C the film is etched as MoOCl3 in only some functionals (125 to 400 °C in RPBE), so that may be their error. In rev-vdW-DF2 at 50 to 400 °C a dose converts or removes nearly all of the main solid in the one layer within reach, so with a deeper reach it might go on. Near or below the simulated amounts of O*, DFT's layers rebuild the face or react, so their saturation is unsure, and a real face may go on reacting."}, {"member": "Mo₅Si₃(110)", "note": "None up to 923 K in rev-vdW-DF2, r²SCAN+rVV10, optB88-vdW and RPBE. SiO leaves as fast as its vapour pressure in the model allows at 550 to 650 °C in rev-vdW-DF2; 550 to 650 °C in optB88-vdW; 425 to 475 °C in RPBE. That rate is an upper bound, and the pressure can be several powers of ten off, so any etching, onset or end of growth there is unsure. At 325 °C in RPBE the cycles don't settle, but swing, and their mean is given. Such swings need the model's uniform layer, and may not be real. Up to 400 °C the film is etched as MoOCl3 in only some functionals (225 to 400 °C in RPBE), so that may be their error. Near or below the simulated amounts of O*, DFT's layers rebuild the face or react, so their saturation is unsure, and a real face may go on reacting."}, {"member": "hexagonal MoSi₂(10-11)", "note": "None up to 923 K in RPBE. With shared crowding, none. At 400 °C rev-vdW-DF2 favours solid SiO2 after SiH4, by 0.78 eV an atom. The model keeps such atoms on top, for another dose to remove, so a real film may be less pure, or that solid. SiO leaves as fast as its vapour pressure in the model allows at 550 to 650 °C in rev-vdW-DF2; 550 to 650 °C in optB88-vdW; 425 to 450 °C in RPBE. That rate is an upper bound, and the pressure can be several powers of ten off, so any etching, onset or end of growth there is unsure. Whether the film grows up to 400 °C in rev-vdW-DF2 is reversed if a metal atom can join or leave the film with one halogen, as at a kink. In rev-vdW-DF2 at 100 to 400 °C a dose converts or removes nearly all of the main solid in the one layer within reach, so with a deeper reach it might go on. Near or below the simulated amounts of Cl* and O*, DFT's layers rebuild the face or react, so their saturation is unsure, and a real face may go on reacting.", "rev-vdW-DF2": 673.0, "r²SCAN+rVV10": 823.0, "optB88-vdW": 648.0}, {"member": "tetragonal MoSi₂(110)", "note": "None up to 923 K in r²SCAN+rVV10 and RPBE. With shared crowding, 923 K. At 575 °C rev-vdW-DF2 favours solid MoO2 after MoOCl4, by 0.57 eV an atom; and SiO2 after SiH4, by 1.24 eV an atom. The model keeps such atoms on top, for another dose to remove, so a real film may be less pure, or that solid. MoOCl3 or SiO leaves as fast as its vapour pressure in the model allows at 550 to 650 °C in rev-vdW-DF2; 50 and 550 to 650 °C in optB88-vdW; 425 to 525 °C in RPBE. That rate is an upper bound, and the pressure can be several powers of ten off, so any etching, onset or end of growth there is unsure. Up to 400 °C the film is etched as MoOCl3 in only some functionals (300 to 400 °C in RPBE), so that may be their error.", "rev-vdW-DF2": 848.0, "optB88-vdW": 848.0}, {"member": "tetragonal MoSi₂(112)", "note": "None up to 923 K in rev-vdW-DF2, r²SCAN+rVV10, optB88-vdW and RPBE. The cycles already deposit from 848 K in rev-vdW-DF2 (solid SiO2) and 873 K in optB88-vdW (solid SiO2), and only the favouring of that solid keeps this from counting. How much of it would form wasn't calculated. SiO leaves as fast as its vapour pressure in the model allows at 550 to 650 °C in rev-vdW-DF2; 550 to 650 °C in optB88-vdW; 425 to 475 °C in RPBE. That rate is an upper bound, and the pressure can be several powers of ten off, so any etching, onset or end of growth there is unsure. Up to 400 °C the film is etched as MoOCl3 in only some functionals (175 to 400 °C in RPBE), so that may be their error. Near or below the simulated amounts of Cl* and O*, DFT's layers rebuild the face or react, so their saturation is unsure, and a real face may go on reacting."}], "agreement": {"margin": 25.0, "all methods but RPBE": {"on_each_member's_sign": {"agree": 2, "disagree": 0}, "on_each_pair's_order": {"agree": 1, "disagree": 0}}, "all methods": {"on_each_member's_sign": {"agree": 2, "disagree": 0}, "on_each_pair's_order": {"agree": 1, "disagree": 0}}, "optB88-vdW against rev-vdW-DF2": {"on_each_member's_sign": {"agree": 2, "disagree": 0}, "on_each_pair's_order": {"agree": 1, "disagree": 0}, "mean_difference": -12.5, "mean_absolute_difference_as_percent_of_the_mean_size": 1.6, "mean_absolute_difference_in_changes_between_members_as_percent_of_their_mean_size": 14.3}}}, {"quantity": "the width of the film's window of self-limited growth up to 400 °C, in K (25 for each temperature in it)", "methods_and_checks": ["Our own mean-field simulations of thermal ALD on one face of the film, every 25 °C from 50 to 650 °C, with rate constants from plane-wave DFT: rev-vdW-DF2's structures and vibrations, and each functional's single points. Doses are 10 Pa of the precursor for 2 s and 100 Pa of each co-reactant for 10 s. optB88-vdW is close kin to rev-vdW-DF2, and RPBE has no dispersion, which can give a molecule a false barrier to landing. The model has only the film's own surface and buries free carbon only where a quantity says so, so it can miss the decomposition that ends a real window. It assumes that by-products never return, so that an uphill cycle can run, that a dose of Si or B limits itself, and that just one layer of a compound film can react in a cycle, and mixes freely. It also assumes that H and a co-reactant's own species don't crowd the precursor's, though in DFT's layers they do. Many windows rest on that, so a note gives rev-vdW-DF2's value with shared crowding where it differs. Each cycle has its own list of steps, whose choice can change a carbon-bearing precursor's growth hundreds of times, and decide whether there is any. A full layer can jam, since a step's products need their whole size in it, which can give a false lack of growth. Growth can be very sensitive to those sizes: making one residue 7% smaller cut one cycle's a hundredfold, and giving fragments that differ only in H their own sizes, in place of one, moved some onsets by over 200 K, in several functionals alike. Growth counts as the film's where it's near its composition, the precursor doesn't go on depositing with its residues, and no one foreign solid stays favoured, with over one atom a nm² of its foreign elements on the face, through all the doses (in unlimited growth, the precursor's) of the last cycle, or of most of the last ones where they swing. One usually is after some dose, so a real film may be impure. Growth doesn't count as self-limited where a longer dose of the precursor, or of a co-reactant with Al or Zn, was found to raise the deposit steeply, to several layers. All four functionals put every checked deposition from a halide, a carbonyl or RuO4 too far uphill, by about half of its enthalpy's mean size, so a lack of growth, or etching, may be false even where they agree. This model missed our pass mark against published processes (70% of each outcome right, and temperatures within 50 K, better than guessing their median and 75% in order). So did an earlier version, whose cases guided its changes. It ran at its own doses, on flat faces, and is fitted to no case, but wasn't built blind to any. Growth counted, self-limited or not, at any temperature that the paper tried, unless one foreign solid stayed favoured. The figures are rev-vdW-DF2's. Its new cases are too few for a pass. Of 6 processes that grew the metal, it grew it in 3, but all of those are just old cases with one more dose. In 6 that grew an oxide or a nitride, it grew no metal, but nothing else either. For 7 precursors, its temperatures of decomposition were a mean 219 K from the published ones (42% of the absolute temperature; +162 K with its sign), or 120 K (23%; +40 K) if their carbon can become graphite, against 85 K for guessing their median. Many of the published ones are only upper bounds, and one is disputed. On the old cases, which are no test of the changes, it grew the metal in 19 of the 24 that did (RPBE in 4, and rev-vdW-DF2 in 2 if every adsorbate crowds every other), and wrongly in 3 of the 11 that didn't. It was off by 78 K (16%; +58 K) in 18 lowest reported temperatures of growth, against 47 K for guessing, and by 267 K (50%; +255 K) in 8 of decomposition, or 126 K (24%; +37 K) with graphite, against 86 K. Temperatures outside 50 to 650 °C count as those ends, and without graphite 9 of the 15 precursors didn't decompose below 650 °C. Most of the processes that grew the metal burn the ligands of Ru, Rh or Ir, and none confirms the model's growth from a chloride, or of a silicide or an aluminide. The model also missed our pass mark on published processes for Co, Cu, Ni, Pt, W and four nitrides, with no silicide or aluminide among them. They were listed beforehand, but the model was then changed after runs on closely related cycles, and a few weren't calculated. In rev-vdW-DF2 it grew the metal in 13 of 15 that did (7 if every adsorbate crowds every other, and 4 in RPBE), though two of those were only a Cu precursor's own decomposition. The count stayed at 13 until more of nitrogen's steps were added, which made it 14, but that came after these results had been seen, so the gain is no test. It grew the metal in just 2 of 12 more that had been set aside as poorer tests. It grew a conducting nitride in 2 of 10 that did, and only from 450 °C. Of 28 that gave an oxide, another nitride or nothing, it wrongly grew the conductor in 11 (4 with that crowding), and nothing in 14. With O₂ or O₃ as the only co-reactant, all 12 processes of Co, Cu, Ni and W really gave oxides, but it gave the metal in 7. It was off by a mean 122 K (23% of the absolute temperature; +89 K with its sign) in 11 lowest reported temperatures of growth, most of all on the nitrides, against 79 K for guessing their median. In 11 temperatures of decomposition, many only bounds and none on Cu or Ni, it was off by 264 K (51%; +264 K), or 135 K (26%; +84 K) with graphite, against 66 K. Those figures count as 650 °C the 2 that didn't grow below that, and the 7 that didn't decompose (1 with graphite)."], "members": [{"member": "Mo(110)", "note": "MoOCl3 or SiO leaves as fast as its vapour pressure in the model allows at 50 °C in optB88-vdW; 525 °C in RPBE. That rate is an upper bound, and the pressure can be several powers of ten off, so any etching, onset or end of growth there is unsure. Near or below the simulated amounts of O*, DFT's layers rebuild the face or react, so their saturation is unsure, and a real face may go on reacting.", "rev-vdW-DF2": 0.0, "r²SCAN+rVV10": 0.0, "optB88-vdW": 0.0, "RPBE": 0.0}, {"member": "Mo(111)", "rev-vdW-DF2": 0.0, "r²SCAN+rVV10": 0.0, "optB88-vdW": 0.0, "RPBE": 0.0}, {"member": "Mo(321)", "note": "In the model all sites are alike, and each fragment and top has the best place that was found, so on this face every site can act as the step's edge, and the terraces have no paths of their own. MoO3 or MoOCl3 or SiO leaves as fast as its vapour pressure in the model allows at 550 to 650 °C in rev-vdW-DF2; 50 and 550 to 650 °C in optB88-vdW; 300 and 425 to 500 °C in RPBE. That rate is an upper bound, and the pressure can be several powers of ten off, so any etching, onset or end of growth there is unsure. At 275 to 300 °C in RPBE the cycles don't settle, but swing, and their mean is given. Such swings need the model's uniform layer, and may not be real. Up to 400 °C the film is etched as MoOCl3 in only some functionals (50 to 150 and 325 to 400 °C in RPBE), so that may be their error. Near or below the simulated amounts of O*, DFT's layers rebuild the face or react, so their saturation is unsure, and a real face may go on reacting.", "rev-vdW-DF2": 0.0, "r²SCAN+rVV10": 0.0, "optB88-vdW": 0.0, "RPBE": 0.0}, {"member": "Mo₃Si(110)", "note": "MoCl4 or MoOCl3 or SiO leaves as fast as its vapour pressure in the model allows at 550 to 650 °C in rev-vdW-DF2; 50 and 550 to 650 °C in optB88-vdW; 425 to 500 °C in RPBE. That rate is an upper bound, and the pressure can be several powers of ten off, so any etching, onset or end of growth there is unsure. At 150 °C in RPBE the cycles don't settle, but swing, and their mean is given. Such swings need the model's uniform layer, and may not be real. Up to 400 °C the film is etched as MoOCl3 in only some functionals (125 to 400 °C in RPBE), so that may be their error. In rev-vdW-DF2 at 50 to 400 °C a dose converts or removes nearly all of the main solid in the one layer within reach, so with a deeper reach it might go on. Near or below the simulated amounts of O*, DFT's layers rebuild the face or react, so their saturation is unsure, and a real face may go on reacting.", "rev-vdW-DF2": 0.0, "r²SCAN+rVV10": 0.0, "optB88-vdW": 0.0, "RPBE": 0.0}, {"member": "Mo₅Si₃(110)", "note": "SiO leaves as fast as its vapour pressure in the model allows at 550 to 650 °C in rev-vdW-DF2; 550 to 650 °C in optB88-vdW; 425 to 475 °C in RPBE. That rate is an upper bound, and the pressure can be several powers of ten off, so any etching, onset or end of growth there is unsure. At 325 °C in RPBE the cycles don't settle, but swing, and their mean is given. Such swings need the model's uniform layer, and may not be real. Up to 400 °C the film is etched as MoOCl3 in only some functionals (225 to 400 °C in RPBE), so that may be their error. Near or below the simulated amounts of O*, DFT's layers rebuild the face or react, so their saturation is unsure, and a real face may go on reacting.", "rev-vdW-DF2": 0.0, "r²SCAN+rVV10": 0.0, "optB88-vdW": 0.0, "RPBE": 0.0}, {"member": "hexagonal MoSi₂(10-11)", "note": "With shared crowding, 0 K. At 400 °C rev-vdW-DF2 favours solid SiO2 after SiH4, by 0.78 eV an atom. The model keeps such atoms on top, for another dose to remove, so a real film may be less pure, or that solid. SiO leaves as fast as its vapour pressure in the model allows at 550 to 650 °C in rev-vdW-DF2; 550 to 650 °C in optB88-vdW; 425 to 450 °C in RPBE. That rate is an upper bound, and the pressure can be several powers of ten off, so any etching, onset or end of growth there is unsure. Whether the film grows up to 400 °C in rev-vdW-DF2 is reversed if a metal atom can join or leave the film with one halogen, as at a kink. In rev-vdW-DF2 at 100 to 400 °C a dose converts or removes nearly all of the main solid in the one layer within reach, so with a deeper reach it might go on. Near or below the simulated amounts of Cl* and O*, DFT's layers rebuild the face or react, so their saturation is unsure, and a real face may go on reacting.", "rev-vdW-DF2": 25.0, "r²SCAN+rVV10": 0.0, "optB88-vdW": 50.0, "RPBE": 0.0}, {"member": "tetragonal MoSi₂(110)", "note": "MoOCl3 or SiO leaves as fast as its vapour pressure in the model allows at 550 to 650 °C in rev-vdW-DF2; 50 and 550 to 650 °C in optB88-vdW; 425 to 525 °C in RPBE. That rate is an upper bound, and the pressure can be several powers of ten off, so any etching, onset or end of growth there is unsure. Up to 400 °C the film is etched as MoOCl3 in only some functionals (300 to 400 °C in RPBE), so that may be their error.", "rev-vdW-DF2": 0.0, "r²SCAN+rVV10": 0.0, "optB88-vdW": 0.0, "RPBE": 0.0}, {"member": "tetragonal MoSi₂(112)", "note": "SiO leaves as fast as its vapour pressure in the model allows at 550 to 650 °C in rev-vdW-DF2; 550 to 650 °C in optB88-vdW; 425 to 475 °C in RPBE. That rate is an upper bound, and the pressure can be several powers of ten off, so any etching, onset or end of growth there is unsure. Up to 400 °C the film is etched as MoOCl3 in only some functionals (175 to 400 °C in RPBE), so that may be their error. Near or below the simulated amounts of Cl* and O*, DFT's layers rebuild the face or react, so their saturation is unsure, and a real face may go on reacting.", "rev-vdW-DF2": 0.0, "r²SCAN+rVV10": 0.0, "optB88-vdW": 0.0, "RPBE": 0.0}], "agreement": {"margin": 25.0, "all methods but RPBE": {"on_each_member's_sign": {"agree": 0, "disagree": 0, "too_close_to_tell": 8}, "on_each_pair's_order": {"agree": 0, "disagree": 0, "too_close_to_tell": 28}}, "all methods": {"on_each_member's_sign": {"agree": 0, "disagree": 0, "too_close_to_tell": 8}, "on_each_pair's_order": {"agree": 0, "disagree": 0, "too_close_to_tell": 28}}, "r²SCAN+rVV10 against rev-vdW-DF2": {"on_each_member's_sign": {"agree": 0, "disagree": 0, "too_close_to_tell": 8}, "on_each_pair's_order": {"agree": 0, "disagree": 0, "too_close_to_tell": 28}, "mean_difference": -3.12, "mean_absolute_difference_as_percent_of_the_mean_size": null, "mean_absolute_difference_in_changes_between_members_as_percent_of_their_mean_size": null}, "optB88-vdW against rev-vdW-DF2": {"on_each_member's_sign": {"agree": 0, "disagree": 0, "too_close_to_tell": 8}, "on_each_pair's_order": {"agree": 0, "disagree": 0, "too_close_to_tell": 28}, "mean_difference": 3.12, "mean_absolute_difference_as_percent_of_the_mean_size": null, "mean_absolute_difference_in_changes_between_members_as_percent_of_their_mean_size": null}, "RPBE against rev-vdW-DF2": {"on_each_member's_sign": {"agree": 0, "disagree": 0, "too_close_to_tell": 8}, "on_each_pair's_order": {"agree": 0, "disagree": 0, "too_close_to_tell": 28}, "mean_difference": -3.12, "mean_absolute_difference_as_percent_of_the_mean_size": null, "mean_absolute_difference_in_changes_between_members_as_percent_of_their_mean_size": null}}}]}